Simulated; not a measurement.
{"material": "Pm-3m SrTl(110) on Pnma MoO₃(100)", "family": "metals on semiconductors and insulators", "design": {"substrate": "MoO3", "film": "SrTl", "fit": 1}, "method": "One abrupt interface between two stoichiometric slabs in vacuum, at 0 K, with the film strained to the substrate. Indices are on the axes of each space group's standard setting. Each crystal was relaxed beforehand in r²SCAN+rVV10 in VASP. The learned potential PET-MAD ranked its faces and endings, and with D3 chose the arrangement, and but for magnetic metals and some other magnets set the film's thinning and inner displacements and each slab's far face, which DFT holds as they are. r²SCAN+rVV10 in our DFT code (PAW, 480 eV, dipole correction) relaxed up to 6 Å on each side of the interface, and the same atoms of each slab alone, for up to three pairs of endings. The values are those of the pair with the highest work of separation less the cost of its two cuts, which is the potential's less what the bare slabs gain in DFT. Band edges are those of the unstrained bulk crystals in HSE06, plus any spin–orbit shift from r²SCAN in VASP, lined up by the atoms' potentials in each slab's middle, and followed to the interface along any field there.", "check_against_measurements": {"summary": "The barriers were compared with published measurements on 249 pairs, whatever face was measured and with a pair's two barriers related by its measured gap, and were 0.45 eV off for electrons and 0.53 for holes (root mean square), with the largest misses on wide gaps. Their differences between two substrates under one metal beat predicting none, though for electrons only narrowly without the gaps of over 5 eV, but those between two metals on one substrate didn't: they were 0.44 eV off against 0.38, though 70% of those measured at 0.2 eV or more had the right sign. The works were compared with those of 62 pairs, mostly from liquid drops on ceramics or glass and then raised by 28% (the median by which the solid metals' calculated surface energies exceed their liquids' measured surface tensions), and were 0.76 J/m² too high on average, most of all on nitrides, SiC and diamond, and their differences were worse than predicting none (1.04 against 0.54 J/m²). The dipole is unchecked. Where two metals' barriers were calculated to differ by 0.65 eV or more, the measured difference was typically a third of that, so a ranking of metals is the calculation's, and may not hold in real contacts. The 25 electron barriers that were calculated at 0.6 eV or less, with 1.5 eV or more for holes, were 0.5 eV too low on average. About a fifth of the library was added after this comparison: most of its magnets, ordered alloys and semimetals, every crystal of over 24 atoms, and those with Pr, Nd or a noble gas. Eleven electron barriers with those metals, seven of them Cr's, were then 0.77 eV off, or 0.43 without Cr on BN, which was 2.2 eV too low. Three more were stopped unfinished.", "properties": {"electron barrier": {"bar": "missed, with an error in a change of substrate of 0.63 eV, against a bar of 0.40 and 1.31 for predicting no change", "least_change_taken_as_resolved": "0.65 eV"}, "hole barrier": {"bar": "missed, with an error in a change of substrate of 0.80 eV, against a bar of 0.40 and 1.71 for predicting no change", "least_change_taken_as_resolved": "0.8 eV"}}, "failed": {"a barrier's change between two metals on one substrate": "an error of 0.44 eV, against a bar of 0.40 and 0.38 for predicting no change", "work of separation": "an error in a change of 1.04 J/m², against a bar of 0.45 and 0.54 for predicting no change"}}, "known_limit": "Against measurements of liquid metals on crystals with a gap, this method's works of separation did worse than predicting no change. They are those of ideal, clean faces, and can be many times the measured ones, above all on diamond, SiC and nitrides.", "warnings": ["Nothing tests how far the two crystals would react in time, or whether this interface could be grown. Other faces, endings or oxygen contents can give very different values."], "caution": "Some of these results are doubtful; see the notes after them.", "substrate": {"formula": "MoO3", "space_group": "Pnma", "lattice_lengths_A": [13.616, 3.687, 3.901], "face": "(100)", "cells_in_the_ending": 1, "outer_planes_before_relaxing": "O, MoO at 1.8 Å, O at 2.2 Å", "on_the_relaxed_bare_face": "each element's outermost atom lies at a depth of 0.0 Å for O and 1.7 Å for Mo", "hse06_gap_eV": 3.2, "r2scan_rvv10_gap_without_spin_orbit_coupling_eV": 2.25, "spin_orbit_coupling_included": true, "bare_ionisation_energy_eV": 9.57, "bare_electron_affinity_eV": 6.37}, "film": {"formula": "SrTl", "space_group": "Pm-3m", "lattice_lengths_A": [4.033, 4.033, 4.033], "face": "(110)", "cells_in_the_ending": 1, "outer_planes_before_relaxing": "SrTl, SrTl at 2.9 Å", "on_the_relaxed_bare_face": "each element's outermost atom lies at a depth of 0.0 Å for Sr and 0.3 Å for Tl", "note": "The lattice lengths are the unstrained crystal's, and the bare levels the strained film's.", "bare_work_function_eV": 3.11}, "fit": "2 cells of SrTl(110) on 3 of MoO₃(100), with [001] along [001], in 43.2 Å² and 92 atoms; the film is strained by −3.0% and −3.3% in the plane and +1.7% along its normal", "values": {"electron_barrier_eV": 0.24, "hole_barrier_eV": 2.96, "work_of_separation_J_per_m2": 2.37, "shortest_distance_across_A": 2.33, "interface_dipole_eV": -3.5}, "standard_errors": {"electron_barrier_eV": 0.2, "hole_barrier_eV": 0.2, "interface_dipole_eV": 0.2}, "definitions": {"electron_barrier_eV": "The substrate's conduction edge less the Fermi level.", "hole_barrier_eV": "The Fermi level less the substrate's valence edge.", "work_of_separation_J_per_m2": "The energy to part the interface into two relaxed slabs, with the film still strained.", "shortest_distance_across_A": "The shortest distance between an atom of the substrate and one of the film.", "interface_dipole_eV": "How far joining raises the film's levels against the substrate's, from where a common vacuum level puts them.", "standard_errors": "Rough allowances for tied endings, a field in a slab, charge in r²SCAN's bands or a semimetal's gap on the k-mesh. They aren't statistical, and leave out the method's own error."}, "search": ["the learned potential PET-MAD, with D3's dispersion, relaxed 32 placings, and has a work of separation of 2.35 J/m² for this one", "MoO₃ ends, before relaxing and in one cell of its face, in O, MoO at 1.8 Å, O at 2.2 Å", "SrTl ends, before relaxing and in one cell of its face, in SrTl, SrTl at 2.9 Å"], "other_endings": [], "bonding": "shortest distance across 2.33 Å (Sr–O, the film's atom first); contacts within 1.17 times their covalent radii and 0.7 Å of both atoms' shortest: Sr–O 18.5 per nm² at 2.33–2.68 Å, Tl–O 4.6 per nm² at 2.39–2.40 Å", "structure": {"cell_A": [[0.0, 3.901, 0.0], [-11.061, 0.0, 0.0], [0.0, 0.0, 48.0]], "symbols": "O Mo O O O O Mo O O Mo O O O O Mo O O Mo O O O O Mo O O Mo O O O O Mo O O Mo O O O O Mo O O Mo O O O O Mo O O Mo O O O O Mo O O Mo O O O O Mo O O Mo O O O O Mo O Sr Tl Sr Tl Sr Tl Sr Tl Sr Tl Sr Tl Sr Tl Sr Tl Sr Tl Sr Tl", "substrate_atoms": 72, "positions_from_the_learned_potential_A": [[-6.45, 0.11, 7.25], [-6.45, 0.28, 8.91], [-6.46, 2.02, 9.13], [-4.61, 3.89, 9.45], [-6.46, 0.0, 11.29], [-4.61, 1.88, 11.59], [-4.61, 3.61, 11.81], [-4.61, 3.77, 13.48], [-6.45, 1.82, 14.07], [-6.45, 1.65, 15.74], [-6.45, 3.82, 15.96], [-4.61, 1.95, 16.27], [-6.45, 1.95, 18.09], [-4.61, 0.08, 18.4], [-4.61, 2.25, 18.62], [-4.61, 2.08, 20.29], [-6.45, 0.13, 20.88], [-6.45, 0.27, 22.54], [-6.47, 2.03, 22.79], [-4.6, 0.04, 23.12], [-6.39, 0.01, 24.96], [-4.58, 1.95, 25.39], [-4.55, 3.87, 25.36], [-4.81, 3.9, 27.18], [-2.77, 0.11, 7.25], [-2.77, 0.28, 8.91], [-2.77, 2.02, 9.13], [-0.93, 3.89, 9.45], [-2.77, 0.0, 11.29], [-0.93, 1.88, 11.59], [-0.92, 3.61, 11.81], [-0.92, 3.77, 13.48], [-2.77, 1.82, 14.07], [-2.77, 1.65, 15.74], [-2.77, 3.82, 15.96], [-0.92, 1.95, 16.27], [-2.77, 1.95, 18.09], [-0.92, 0.08, 18.4], [-0.92, 2.25, 18.62], [-0.92, 2.08, 20.29], [-2.77, 0.13, 20.88], [-2.75, 0.29, 22.54], [-2.72, 2.04, 22.77], [-0.88, 0.03, 23.23], [-2.78, 0.01, 24.81], [-0.96, 1.94, 25.47], [-0.96, 3.86, 25.46], [-1.26, 3.88, 27.27], [-10.14, 0.11, 7.25], [-10.14, 0.28, 8.91], [-10.14, 2.02, 9.13], [-8.3, 3.89, 9.45], [-10.14, 0.0, 11.29], [-8.3, 1.88, 11.59], [-8.3, 3.61, 11.81], [-8.3, 3.77, 13.48], [-10.14, 1.82, 14.07], [-10.14, 1.65, 15.74], [-10.14, 3.82, 15.96], [-8.3, 1.95, 16.27], [-10.14, 1.95, 18.09], [-8.3, 0.08, 18.4], [-8.3, 2.25, 18.62], [-8.3, 2.08, 20.29], [-10.14, 0.13, 20.88], [-10.15, 0.28, 22.53], [-10.13, 2.04, 22.81], [-8.33, 0.03, 23.22], [-10.17, 3.9, 25.31], [-8.26, 1.95, 25.34], [-8.31, 3.89, 25.33], [-7.94, 3.9, 27.17], [-6.55, 1.93, 40.75], [-3.78, 3.88, 40.37], [-3.79, 1.93, 37.57], [-6.55, 3.89, 37.88], [-6.55, 1.94, 34.75], [-3.79, 3.89, 34.75], [-3.84, 1.93, 31.98], [-6.58, 3.9, 31.34], [-6.43, 1.94, 27.27], [-3.96, 3.86, 29.39], [-1.02, 1.93, 40.75], [-9.31, 3.88, 40.37], [-9.32, 1.93, 37.57], [-1.02, 3.89, 37.88], [-1.02, 1.94, 34.75], [-9.32, 3.89, 34.75], [-9.31, 1.93, 31.91], [-1.05, 3.89, 31.81], [-1.0, 1.93, 28.52], [-9.06, 3.86, 29.24]], "relaxed_positions_A": [[-6.45, 0.11, 7.25], [-6.45, 0.28, 8.91], [-6.46, 2.02, 9.13], [-4.61, 3.89, 9.45], [-6.46, 0.0, 11.29], [-4.61, 1.88, 11.59], [-4.61, 3.61, 11.81], [-4.61, 3.77, 13.48], [-6.45, 1.82, 14.07], [-6.45, 1.65, 15.74], [-6.45, 3.82, 15.96], [-4.61, 1.95, 16.27], [-6.45, 1.95, 18.09], [-4.61, 0.08, 18.4], [-4.61, 2.25, 18.62], [-4.61, 2.08, 20.29], [-6.45, 0.13, 20.88], [-6.46, 0.24, 22.54], [-6.46, 2.04, 22.77], [-4.6, 0.09, 23.18], [-6.46, 0.05, 24.9], [-4.63, 2.0, 25.41], [-4.59, 3.93, 25.35], [-4.91, 3.95, 27.18], [-2.77, 0.11, 7.25], [-2.77, 0.28, 8.91], [-2.77, 2.02, 9.13], [-0.93, 3.89, 9.45], [-2.77, 0.0, 11.29], [-0.93, 1.88, 11.59], [-0.92, 3.61, 11.81], [-0.92, 3.77, 13.48], [-2.77, 1.82, 14.07], [-2.77, 1.65, 15.74], [-2.77, 3.82, 15.96], [-0.92, 1.95, 16.27], [-2.77, 1.95, 18.09], [-0.92, 0.08, 18.4], [-0.92, 2.25, 18.62], [-0.92, 2.08, 20.29], [-2.77, 0.13, 20.88], [-2.76, 0.26, 22.54], [-2.76, 2.05, 22.77], [-0.92, 0.08, 23.21], [-2.76, 0.05, 24.95], [-0.92, 2.0, 25.49], [-0.93, 3.91, 25.44], [-0.95, 3.95, 27.27], [-10.14, 0.11, 7.25], [-10.14, 0.28, 8.91], [-10.14, 2.02, 9.13], [-8.3, 3.89, 9.45], [-10.14, 0.0, 11.29], [-8.3, 1.88, 11.59], [-8.3, 3.61, 11.81], [-8.3, 3.77, 13.48], [-10.14, 1.82, 14.07], [-10.14, 1.65, 15.74], [-10.14, 3.82, 15.96], [-8.3, 1.95, 16.27], [-10.14, 1.95, 18.09], [-8.3, 0.08, 18.4], [-8.3, 2.25, 18.62], [-8.3, 2.08, 20.29], [-10.14, 0.13, 20.88], [-10.15, 0.26, 22.54], [-10.15, 2.05, 22.77], [-8.31, 0.08, 23.19], [-10.15, 3.95, 24.97], [-8.28, 2.0, 25.41], [-8.32, 3.92, 25.36], [-7.99, 3.95, 27.18], [-6.5, 1.97, 40.84], [-3.73, 3.92, 40.46], [-3.73, 1.97, 37.66], [-6.5, 3.93, 37.97], [-6.5, 1.98, 34.84], [-3.73, 3.93, 34.84], [-3.77, 1.98, 31.98], [-6.49, 3.93, 31.05], [-6.45, 1.99, 27.37], [-3.87, 3.93, 29.34], [-0.97, 1.97, 40.84], [-9.26, 3.92, 40.46], [-9.26, 1.97, 37.66], [-0.97, 3.93, 37.97], [-0.97, 1.98, 34.84], [-9.26, 3.93, 34.84], [-9.22, 1.98, 31.97], [-0.96, 3.93, 31.94], [-0.95, 1.99, 28.54], [-9.08, 3.93, 29.31]], "largest_force_eV_per_A": 0.064}, "notes_on_the_results": {"warnings": ["The Fermi level has reached r²SCAN's own conduction band, whose carriers hold it back, so the barriers are less sure. The edges are read just behind the relaxed atoms.", "The joined cell has rearranged, moving an atom of Sr in SrTl by 1.7 Å, and another search could end elsewhere."]}, "run_times": ["structure search with the learned potential PET-MAD and D3 (92 atoms): 278 s on 16 vCPUs (AMD EPYC).", "r²SCAN+rVV10 potentials and edges of a bulk crystal in our DFT code (16 atoms): 6 s on 16 vCPUs (AMD EPYC).", "HSE06 band edges of a bulk crystal in our DFT code (16 atoms): 13 s on 16 vCPUs (Intel Xeon).", "r²SCAN+rVV10 relaxation of a slab in our DFT code, 2 runs (72 to 92 atoms): 104 to 494 s each on 16 vCPUs (AMD EPYC, Intel Xeon).", "r²SCAN+rVV10 single point of a slab in our DFT code, 3 runs (20 to 92 atoms): 19 to 209 s each on 16 vCPUs (AMD EPYC, Intel Xeon).", "r²SCAN+rVV10 relaxation of a slab in our DFT code (20 atoms): 39 s on 16 vCPUs (AMD EPYC)."]}